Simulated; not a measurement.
{"property": "nucleation of a metal on a surface: a small cluster, flat against heaped", "metal": "Bi", "atoms": 5, "substrate": "bare MgO(100)", "series": ["Bi clusters on bare MgO(100), by the number of atoms", "Clusters of 5 atoms on bare MgO(100), by the metal", "Clusters of 5 Bi atoms, by the substrate"], "slab": "The slab was cut from the bulk crystal, with 3 planes, of which the lowest is held. Its back is bare and relaxed. Its cell has 96 atoms.", "method": "Plane-wave PAW DFT, with a dipole correction, a 2×2 k-mesh shifted off Γ and 0.03 eV of Gaussian smearing, from which the energies are extrapolated to none. r²SCAN+rVV10 (cutoff 570 eV) chose the structures. PBEsol (510 eV) and rev-vdW-DF2 (510 eV) relaxed those again wherever they give a value, with no wider search. All are on r²SCAN+rVV10's lattice. In the DFT code each final energy had a search for lower electronic states with collinear spins, which doesn't try every magnetic order. There is no spin–orbit, zero-point or thermal term, and no vibrations were calculated. The free atom is in each method's lowest state, which needn't be the real atom's.", "search": "The learned potentials PET-MAD-S v1.6.0 and PET-OMat-S v1.0.0 (with D3) and a third one relaxed 470 random, grown and altered starts, and any that split or came within 4.3 Å of its periodic image was dropped. r²SCAN+rVV10 at 450 eV on a 1×1 k-mesh shifted off Γ began to relax 20 of their low structures, and went on with 8, of which 3 had the full settings. A potential also chose some of the relaxations' steps, but every structure here ends on DFT's own forces (at most 0.06 eV/Å, or 0.08 in the other relaxed methods).", "definitions": "A cluster is heaped if an atom sits on top of others, or stands over 1.2 Å above one and clearly further from the slab, so an upright one counts. Any other is called flat, and can be tilted, puckered or even three-dimensional. Either may be a saddle. One under which a bond of the slab has parted counts apart, as reacted. Reactions, alloying and defects weren't searched for. But for their difference, the energies are of the lower of flat and heaped, and a positive binding is a gain.", "known_errors": "This method missed our own marks against measurements. In r²SCAN+rVV10, dimers' binding on metals had a median error of 47% (0.09 eV; always guessing the measured median gives 34%), too strong in 6 of 14, with the right sign in 10 of 11 changes over 0.1 eV. Lone atoms' binding, nearly all on metals, had a median error of 26% (0.53 eV; always guessing the measured median gives 15%), too strong in 21 of 26, with the right sign in 48 of 62 changes over 0.1 eV. Whether the flat cluster of six is the lower gave the observed wetting in 50 of 59 pairs, and wrongly said 'wets' in 9 and 'does not wet' in 0, while guessing that metals alone are wetted gets 50. No nitride, silica or passivated face was among these. A search of twice the effort from another seed, on 25 random pairs of this sort, ended over 0.1 eV lower for 8 of 129 structures and as much higher for 1 (by at most 1.2 eV, or 11% of that one's binding against free atoms). It found 6 forms that the first hadn't, and missed 3. With a denser mesh (and a metal one layer thicker) or a wider sheet, the binding per atom of 12 clusters of four against free atoms moved by at most 0.09 eV (2%). Heaped less flat moved by at most 0.11 eV (10% of its mean size), but for one case whose new search missed the lowest heap, by 2.0 eV.", "note": "Its flat form's atoms differ in height by 0.9 Å, so that form isn't a level layer.", "energies_eV": {"heaped less flat, for the whole cluster (positive if flat is lower)": {"r²SCAN+rVV10": -0.68, "PBEsol": -0.76, "rev-vdW-DF2": -0.65}, "binding per atom, against lone adatoms": {"r²SCAN+rVV10": 1.63, "PBEsol": 1.82, "rev-vdW-DF2": 1.74}, "binding of the last atom, against a lone adatom": {"r²SCAN+rVV10": 1.13, "PBEsol": 1.23, "rev-vdW-DF2": 1.21}, "binding per atom, against free atoms": {"r²SCAN+rVV10": 2.04, "PBEsol": 2.36, "rev-vdW-DF2": 2.27}, "binding against two clusters, of 3 and 2 atoms": {"r²SCAN+rVV10": 1.79, "PBEsol": 1.89, "rev-vdW-DF2": 1.73}}, "agreement_on_the_sign": {"heaped less flat, for the whole cluster (positive if flat is lower)": "all 3 methods agree", "binding per atom, against lone adatoms": "all 3 methods agree"}, "structures_in_r²SCAN+rVV10": {"surface_cell_ang": [[11.87, 0.0], [0.0, 11.87]], "flat": {"shape": "planar", "raised_atoms": 0, "distances_between_neighbours_ang": [2.85, 2.87, 2.87, 2.9, 2.98], "each_atom's_nearest_in_the_slab_ang": ["Mg 3.72", "O 2.98", "O 3.29", "Mg 3.48", "O 2.63"], "heights_over_the_clean_slab's_highest_atom_but_H_ang": [3.56, 2.98, 3.23, 3.41, 2.71], "largest_move_of_a_slab_atom_but_H_ang": 0.09, "bader_charge_e": -0.16, "atoms'_Hirshfeld_moments_muB": [0.5, 0.4, -0.3, -0.1, 0.2], "moment_of_the_cell_muB": 1.0, "highest_filled_and_lowest_empty_level_on_the_mesh_from_the_vacuum_eV": [-4.73, -4.14], "binding_within_the_cluster_lifted_off_and_frozen_eV": 8.01, "binding_of_that_frozen_cluster_to_the_slab_eV": 1.49, "distance_to_its_periodic_image_ang": 7.3, "atoms_from_its_middle_ang": ["Bi 0.43 2.35 0.38", "Bi -1.83 -1.68 -0.20", "Bi -2.16 1.16 0.06", "Bi 2.46 0.28 0.23", "Bi 1.10 -2.12 -0.47"], "nearest_slab_atoms_ang": ["O 0.92 -1.95 -3.09", "O -2.04 -1.94 -3.16", "O -2.06 1.03 -3.23", "Mg 2.44 -3.45 -3.22"]}, "heaped": {"shape": "three-dimensional", "raised_atoms": 1, "distances_between_neighbours_ang": [3.0, 3.0, 3.01, 3.02, 3.02, 3.04, 3.05], "each_atom's_nearest_in_the_slab_ang": ["O 3.56", "O 3.96", "O 2.99", "Mg 5.85", "O 3.38"], "heights_over_the_clean_slab's_highest_atom_but_H_ang": [3.44, 3.75, 2.97, 5.7, 3.15], "largest_move_of_a_slab_atom_but_H_ang": 0.04, "bader_charge_e": -0.05, "atoms'_Hirshfeld_moments_muB": [-0.1, -0.1, 0.1, 0.2, 0.7], "moment_of_the_cell_muB": 1.0, "highest_filled_and_lowest_empty_level_on_the_mesh_from_the_vacuum_eV": [-4.3, -3.13], "binding_within_the_cluster_lifted_off_and_frozen_eV": 9.14, "binding_of_that_frozen_cluster_to_the_slab_eV": 1.05, "distance_to_its_periodic_image_ang": 7.4, "atoms_from_its_middle_ang": ["Bi -1.95 -0.12 -0.36", "Bi 1.96 -0.26 -0.05", "Bi 0.14 2.02 -0.83", "Bi -0.11 0.79 1.90", "Bi -0.04 -2.42 -0.65"], "nearest_slab_atoms_ang": ["O 0.21 2.40 -3.80", "O 0.22 -3.56 -3.82", "Mg -1.27 -2.06 -3.83"]}}, "lone_adatom": {"binding_against_the_free_atom_eV": {"r²SCAN+rVV10": 0.41, "PBEsol": 0.54, "rev-vdW-DF2": 0.53}, "in_r²SCAN+rVV10": {"each_atom's_nearest_in_the_slab_ang": ["O 2.29"], "heights_over_the_clean_slab's_highest_atom_but_H_ang": [2.38], "largest_move_of_a_slab_atom_but_H_ang": 0.1, "bader_charge_e": -0.18, "atoms'_Hirshfeld_moments_muB": [0.8], "moment_of_the_cell_muB": 1.0, "highest_filled_and_lowest_empty_level_on_the_mesh_from_the_vacuum_eV": [-3.82, -3.15]}}, "free_atom's_unpaired_electrons": {"r²SCAN+rVV10": 3.0, "PBEsol": 3.0, "rev-vdW-DF2": 3.0, "HSE06+D3(BJ)": 3.0}, "clean_slab_in_r²SCAN+rVV10": {"band_edges_from_the_vacuum_on_a_2x2_mesh_through_Gamma_eV": [-5.46, -1.36]}, "other_runs": "Those of the lone adatom, the clean slab and the other references are in this pair's record of two atoms, and each smaller cluster's in its own.", "run_times": ["relaxations with a learned potential, and not DFT, 5 runs (101 atoms): 1 to 26 s each on one shared H100.", "search for a cluster's structures on the learned potential PET-MAD-S v1.6.0 (101 atoms): 560 s on 8 vCPUs (AMD EPYC).", "search for a cluster's structures on the learned potential PET-OMat-S v1.0.0 (101 atoms): 280 s on 8 vCPUs (Intel Xeon).", "r²SCAN+rVV10 points of a first look at a cluster, in the DFT code, 8 runs (101 atoms): 99 to 252 s each on 8 vCPUs (AMD EPYC, AMD EPYC 9755).", "r²SCAN+rVV10 points of a first look at a cluster (first steps chosen on PET-MAD-S v1.6.0, corrected to them), in the DFT code, 4 runs (101 atoms): 109 to 284 s each on 8 vCPUs (AMD EPYC, AMD EPYC 9755).", "r²SCAN+rVV10 points of a first look at a cluster (first steps chosen on PET-OMat-S v1.0.0, corrected to them), in the DFT code, 8 runs (101 atoms): 149 to 319 s each on 8 vCPUs (AMD EPYC, AMD EPYC 9755, Intel Xeon).", "r²SCAN+rVV10 points that relax a cluster (first steps chosen on PET-OMat-S v1.0.0, corrected to them), in the DFT code, 5 runs (101 atoms): 79 to 742 s each on 8 vCPUs (AMD EPYC, Intel Xeon).", "r²SCAN+rVV10 points that relax a cluster, in the DFT code, 3 runs (101 atoms): 86 to 466 s each on 8 vCPUs (AMD EPYC, Intel Xeon).", "r²SCAN+rVV10 points that relax a cluster, with the search for lower states (first steps chosen on PET-OMat-S v1.0.0, corrected to them), in the DFT code, 2 runs (101 atoms): 380 to 2,187 s each on 16 vCPUs (AMD EPYC, Intel Xeon).", "r²SCAN+rVV10 points that relax a cluster, with the search for lower states, in the DFT code (101 atoms): 329 s on 16 vCPUs (AMD EPYC).", "PBEsol points that relax a cluster, with the search for lower states (first steps chosen on PET-OMat-S v1.0.0, corrected to them), in the DFT code, 2 runs (101 atoms): 234 to 253 s each on 16 vCPUs (AMD EPYC).", "rev-vdW-DF2 points that relax a cluster, with the search for lower states (first steps chosen on PET-OMat-S v1.0.0, corrected to them), in the DFT code, 2 runs (101 atoms): 235 to 536 s each on 16 vCPUs (AMD EPYC, Intel Xeon).", "r²SCAN+rVV10 single points of a cluster lifted off its slab, with the search for lower states, in the DFT code, 2 runs (5 atoms): 193 to 373 s each on 8 vCPUs (Intel Xeon)."]}